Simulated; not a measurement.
{"formula": "CsMnS2", "space_group": "C2/m", "property": "magnetic ground state among collinear orders", "method": {"name": "r²SCAN+rVV10", "program": "dft", "known_error": "On insulators without a U in our tests, it told rightly whether a magnet has a net moment or is an antiferromagnet in 124 of 135, missed measured ordered moments by 0.4 μB on average, and gave an order to 9 of 22 that really have none. Its competing phases and elements may have used any of our builds. Put on one zero, their energies agreed within 0.13 meV per atom in nine of ten, but about one magnetic run in fifty ended in another state."}, "notes": ["The moments are spins alone, and a site's is that within a sphere whose radius is about 0.4 of its atom's shortest bond.", "Without a U, the gap in r²SCAN+rVV10 of a compound with moments on an open d shell can be several times too narrow."], "caution": "Some of these results are doubtful; see the notes after them.", "structure": {"cell": {"a": 12.631, "b": 5.74, "c": 7.078, "beta": 114.06}, "sites": [["Cs", "4i", 0.1717, 0, 0.6639], ["Mn", "4g", 0, 0.2524, 0], ["S", "4i", 0.1467, 0, 0.1528], ["S", "4i", 0.4686, 0, 0.7366]], "relaxed_in": "r²SCAN+rVV10", "starting_structure": "a guess, made by putting other elements into another crystal's structure, and relaxing or resizing it with learned potentials"}, "values": {"magnetic_order": "antiferromagnetic", "kind_of_order_is_decided_in_this_method": true, "net_moment_μB_per_formula_unit": 0.0, "site_moments_μB": {"Mn": [3.19, -3.19]}, "list_of_orders": [{"order": "spins opposed in none of the Mn–Mn pairs at 2.94 Å, all at 2.96 Å, half at 6.66 Å and all at 7.01 Å", "energy_meV_per_magnetic_atom": -58}, {"order": "spins opposed in none of the Mn–Mn pairs at 2.94 Å, all at 2.96 Å, half at 6.66 Å and none at 7.01 Å", "energy_meV_per_magnetic_atom": -53}, {"order": "spins opposed in all of the Mn–Mn pairs at 2.94 Å, all at 2.96 Å, none at 6.66 Å and none at 7.01 Å", "energy_meV_per_magnetic_atom": -31}, {"order": "the ground state's order (spins opposed in all of the Mn–Mn pairs at 2.94 Å, all at 2.96 Å, all at 6.66 Å and none at 7.01 Å)", "energy_meV_per_magnetic_atom": -19.8}, {"order": "parallel spins", "energy_meV_per_magnetic_atom": 0}]}, "ground_state": {"method": "r²SCAN+rVV10", "program": "dft", "energy_above_hull_meV_per_atom": 41}, "notes_on_the_results": {"notes": ["By their coarse meshes of k-points, the list's energies can be several meV off.", "The crystal's relaxation began in space group Immm with 8 atoms in the primitive cell, and didn't keep that symmetry.", "Spins are opposed in all of the Mn–Mn pairs at 2.84 Å and in all at 2.90 Å. The spins form alternating (110) layers, 2.6 Å apart.", "This is the lowest state found from ten collinear starts. The list's distances and energies, per Mn, are from rougher runs with fewer k-points, on the structure relaxed from parallel spins. With the two compared states relaxed and with the full k-points, this state lies 191 meV per Mn below parallel spins. The order that is lowest in the list was relaxed too, and ended clearly higher. The list leaves out further states, from −16.5 up. In the list, the states at −53, −31, −19.8 and 0 are metals.", "This order ends lower than in the list, after a relaxation that strains the crystal by up to 9.9% and shifts atoms by up to 0.38 Å.", "This order would keep the crystal's symmetry, but gains by a distortion that changes it, to which another order led."]}}